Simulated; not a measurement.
{"material": "Cmcm BaZnOS(010) on Fd-3m MgRh₂O₄(100)", "family": "junctions of semiconductors and insulators", "design": {"substrate": "MgRh2O4", "film": "BaZnOS", "fit": 1}, "method": "One abrupt interface between two stoichiometric slabs in vacuum, at 0 K, with the film strained to the substrate. Indices are on the axes of each space group's standard setting. Each crystal was relaxed beforehand in r²SCAN+rVV10 in VASP. The learned potential PET-MAD ranked its faces and endings, and with D3 chose the arrangement, and but for magnetic metals and some other magnets set the film's thinning and inner displacements and each slab's far face, which DFT holds as they are. r²SCAN+rVV10 in our DFT code (PAW, 480 eV, dipole correction) relaxed up to 6 Å on each side of the interface, and the same atoms of each slab alone, for up to three pairs of endings. The values are those of the pair with the highest work of separation less the cost of its two cuts, which is the potential's less what the bare slabs gain in DFT. Band edges are those of the unstrained bulk crystals in HSE06, plus any spin–orbit shift from r²SCAN in VASP, lined up by the atoms' potentials in each slab's middle, and followed to the interface along any field there.", "check_against_measurements": {"summary": "The valence offsets were compared with published measurements on 103 pairs, whatever face was measured, and the conduction offsets on 40, many of them derived from measured gaps. They were 0.91 and 0.93 eV off (root mean square). Half of the valence offsets were within 0.38 eV, but 19 missed by over 1 eV, and the worst by 3.9 eV. Sorted afterwards, those with a face that is said to be made neutral by a partly filled plane, or with a warning of a field, did no better than predicting no change, and those with a gap of over 6 eV were about 1.2 eV off. The work and the dipole are unchecked. About a fifth of the library was added after this comparison: most of its magnets, ordered alloys and semimetals, every crystal of over 24 atoms, and those with Pr, Nd or a noble gas.", "properties": {"valence offset": {"bar": "missed, with a mean error in a change of 0.92 eV, against a bar of 0.35 and 1.76 for predicting no change", "least_change_taken_as_resolved": "0.95 eV"}, "conduction offset": {"bar": "missed, with a mean error in a change of 0.70 eV, against a bar of 0.35 and 1.42 for predicting no change", "least_change_taken_as_resolved": "0.95 eV"}}}, "known_limit": "Our DFT code often warns that a k-mesh, which is shifted off Γ, lacks the crystal's symmetry. For 107 bulk crystals with that warning, the HSE06 gaps were within 0.1 eV of VASP's. Its effect on the slabs is untested.", "warnings": ["Nothing tests how far the two crystals would react in time, or whether this interface could be grown. Other faces, endings or oxygen contents can give very different values."], "caution": "Some of these results are doubtful; see the notes after them.", "substrate": {"formula": "MgRh2O4", "space_group": "Fd-3m", "lattice_lengths_A": [8.526, 8.526, 8.526], "face": "(100)", "cells_in_the_ending": 1, "outer_planes_before_relaxing": "RhO₂, Mg at 1.1 Å, Rh₂O₄ at 2.2 Å (the cut goes through a plane of Rh₂O₄, and leaves it partly filled, with RhO₂)", "on_the_relaxed_bare_face": "each element's outermost atom lies at a depth of 0.0 Å for O, 0.6 Å for Rh and 1.3 Å for Mg", "hse06_gap_eV": 3.12, "r2scan_rvv10_gap_without_spin_orbit_coupling_eV": 1.57, "spin_orbit_coupling_included": true, "bare_ionisation_energy_eV": 6.92, "bare_electron_affinity_eV": 3.81}, "film": {"formula": "BaZnOS", "space_group": "Cmcm", "lattice_lengths_A": [3.932, 12.838, 6.094], "face": "(010)", "cells_in_the_ending": 1, "outer_planes_before_relaxing": "S, BaZn at 1.2 Å, O₂ at 2.5 Å", "on_the_relaxed_bare_face": "each element's outermost atom lies at a depth of 0.0 Å for S, 1.1 Å for Zn, 1.2 Å for Ba and 2.4 Å for O", "note": "The lattice lengths are the unstrained crystal's, and the bare levels the strained film's.", "hse06_gap_eV": 3.38, "r2scan_rvv10_gap_without_spin_orbit_coupling_eV": 2.62, "spin_orbit_coupling_included": true, "bare_ionisation_energy_eV": 6.25, "bare_electron_affinity_eV": 2.88}, "fit": "3 cells of BaZnOS(010) on 2 of MgRh₂O₄(100), with [001] along [011], in 72.7 Å² and 226 atoms; the film is strained by +2.2% and −1.1% in the plane and −0.7% along its normal", "values": {"valence_offset_eV": -0.01, "conduction_offset_eV": 0.25, "work_of_separation_J_per_m2": 1.4, "shortest_distance_across_A": 2.02, "interface_dipole_eV": -0.68, "alignment": "between types I and II, as the two valence edges are nearly level"}, "standard_errors": {"work_of_separation_J_per_m2": 0.12, "valence_offset_eV": 0.18, "conduction_offset_eV": 0.18, "interface_dipole_eV": 0.32, "shortest_distance_across_A": 0.07}, "definitions": {"valence_offset_eV": "The film's valence edge less the substrate's.", "conduction_offset_eV": "The film's conduction edge less the substrate's.", "work_of_separation_J_per_m2": "The energy to part the interface into two relaxed slabs, with the film still strained.", "shortest_distance_across_A": "The shortest distance between an atom of the substrate and one of the film.", "interface_dipole_eV": "How far joining raises the film's levels against the substrate's, from where a common vacuum level puts them.", "standard_errors": "Rough allowances for tied endings, a field in a slab, charge in r²SCAN's bands or a semimetal's gap on the k-mesh. They aren't statistical, and leave out the method's own error."}, "search": ["the learned potential PET-MAD, with D3's dispersion, relaxed 32 placings of 2 pairs of endings, and has a work of separation of 1.44 J/m² for this one", "MgRh₂O₄ ends, before relaxing and in one cell of its face, in RhO₂, Mg at 1.1 Å, Rh₂O₄ at 2.2 Å (the cut goes through a plane of Rh₂O₄, and leaves it partly filled, with RhO₂)", "BaZnOS ends, before relaxing and in one cell of its face, in S, BaZn at 1.2 Å, O₂ at 2.5 Å"], "other_endings": ["in the same DFT with MgRh₂O₄ ending in another arrangement of the same planes, which ranks 0.17 J/m² behind: valence offset +0.34 eV, conduction offset +0.60 eV, dipole −0.03 eV and work of separation 1.16 J/m², with a bare ionisation energy of 6.63 eV for MgRh₂O₄ and Zn–O nearest across (its joined cell's furthest atom, of S, moved 1.61 Å; less sure, for a field in a slab, next to no gap in the joined cell, states deep in a bare slab's gap and a rearranged joined cell)", "another pair of endings ties with the first, in this ranking or in the potential's alone, so its values could have come first"], "bonding": "shortest distance across 2.02 Å (Zn–O, the film's atom first); contacts within 1.17 times their covalent radii and 0.7 Å of both atoms' shortest: Zn–O 1.4 per nm² at 2.02 Å, S–Rh 8.3 per nm² at 2.29–2.63 Å, Ba–O 5.5 per nm² at 2.47–2.77 Å, Zn–Rh 1.4 per nm² at 2.56 Å, Ba–Rh 1.4 per nm² at 2.98 Å", "structure": {"cell_A": [[6.029, 0.0, 0.0], [0.0, 12.058, 0.0], [0.0, 0.0, 56.0]], "symbols": "O O Rh Mg O O Rh Rh O O Mg O O Rh Rh O O Mg O O Rh Rh O O Mg O O Rh Rh O O Mg O O Rh Rh O O Mg O O Rh Rh O O Mg O O Rh Rh O O Mg O O Rh Rh O O Mg O O Rh Rh O O Mg O O Rh Rh O O Mg Rh O O O O Rh Mg O O Rh Rh O O Mg O O Rh Rh O O Mg O O Rh Rh O O Mg O O Rh Rh O O Mg O O Rh Rh O O Mg O O Rh Rh O O Mg O O Rh Rh O O Mg O O Rh Rh O O Mg O O Rh Rh O O Mg O O Rh Rh O O Mg Rh O O S Ba Zn O O Zn Ba S S Ba Zn O O Zn Ba S S Ba Zn O O Zn Ba S S Ba Zn O O Zn Ba S S Ba Zn O O Zn Ba S S Ba Zn O O Zn Ba S S Ba Zn O O Zn Ba S S Ba Zn O O Zn Ba S S Ba Zn O O Zn Ba S", "substrate_atoms": 154, "positions_from_the_learned_potential_A": [[1.21, 6.37, 6.92], [4.46, 7.83, 7.59], [2.66, 1.12, 7.63], [5.79, 6.19, 8.2], [3.09, 4.24, 9.32], [3.02, 1.56, 9.53], [1.59, 2.94, 9.38], [4.56, 2.85, 9.33], [0.09, 1.56, 9.54], [0.01, 4.35, 9.33], [3.0, 5.82, 10.45], [4.66, 3.06, 11.4], [1.38, 3.05, 11.42], [0.0, 4.54, 11.45], [0.02, 1.52, 11.52], [1.39, 6.03, 11.59], [4.65, 6.04, 11.57], [3.03, 3.01, 12.54], [0.0, 1.39, 13.54], [0.0, 4.64, 13.54], [4.52, -0.0, 13.63], [1.51, -0.0, 13.63], [3.01, 4.64, 13.71], [3.01, 1.39, 13.71], [-0.0, 3.01, 14.69], [1.62, -0.0, 15.68], [4.41, -0.0, 15.68], [3.01, 1.51, 15.76], [3.01, 4.52, 15.76], [4.41, 3.01, 15.84], [1.62, 3.01, 15.84], [0.0, 0.0, 16.82], [3.01, 4.41, 17.81], [3.01, 1.62, 17.81], [1.51, 3.01, 17.89], [4.52, 3.01, 17.89], [6.03, 1.62, 17.97], [6.03, 4.41, 17.97], [3.01, 6.03, 18.95], [4.64, 3.01, 19.94], [1.39, 3.01, 19.94], [-0.0, 4.52, 20.02], [-0.0, 1.51, 20.02], [1.39, 6.03, 20.1], [4.64, -0.0, 20.1], [3.01, 3.01, 21.09], [0.0, 1.39, 22.07], [0.0, 4.64, 22.07], [4.52, -0.0, 22.15], [1.51, 6.03, 22.15], [3.01, 4.64, 22.23], [3.01, 1.39, 22.23], [-0.0, 3.01, 23.22], [1.62, 6.03, 24.2], [4.41, 6.03, 24.2], [3.01, 1.51, 24.28], [3.01, 4.52, 24.28], [4.41, 3.01, 24.36], [1.62, 3.01, 24.36], [6.02, 6.03, 25.42], [3.01, 4.45, 26.38], [3.02, 1.68, 26.3], [1.5, 3.05, 26.4], [4.52, 3.05, 26.42], [6.01, 1.7, 26.33], [0.0, 4.43, 26.6], [3.06, 6.03, 27.82], [4.69, 2.91, 28.47], [1.36, 2.94, 28.4], [6.02, 4.48, 28.67], [0.05, 1.42, 28.42], [1.28, 6.02, 28.74], [4.81, 6.02, 28.58], [2.96, 2.86, 29.48], [1.78, 6.03, 30.63], [3.05, 4.66, 30.18], [2.48, 1.62, 30.89], [1.21, 0.34, 6.92], [4.46, 1.8, 7.59], [2.66, 7.15, 7.63], [5.79, 0.16, 8.2], [3.09, 10.27, 9.32], [3.02, 7.59, 9.53], [1.59, 8.97, 9.38], [4.56, 8.88, 9.33], [0.09, 7.59, 9.54], [0.01, 10.38, 9.33], [3.0, 11.85, 10.45], [4.66, 9.09, 11.4], [1.38, 9.08, 11.42], [0.0, 10.57, 11.45], [0.02, 7.55, 11.52], [1.39, 0.0, 11.59], [4.65, 0.01, 11.57], [3.03, 9.04, 12.54], [0.0, 7.42, 13.54], [0.0, 10.67, 13.54], [4.52, 6.03, 13.63], [1.51, 6.03, 13.63], [3.01, 10.67, 13.71], [3.01, 7.42, 13.71], [-0.0, 9.04, 14.69], [1.62, 6.03, 15.68], [4.41, 6.03, 15.68], [3.01, 7.54, 15.76], [3.01, 10.55, 15.76], [4.41, 9.04, 15.84], [1.62, 9.04, 15.84], [-0.0, 6.03, 16.82], [3.01, 10.44, 17.81], [3.01, 7.65, 17.81], [1.51, 9.04, 17.89], [4.52, 9.04, 17.89], [6.03, 7.65, 17.97], [6.03, 10.44, 17.97], [3.01, 12.06, 18.95], [4.64, 9.04, 19.94], [1.39, 9.04, 19.94], [-0.0, 10.55, 20.02], [-0.0, 7.54, 20.02], [1.39, 12.06, 20.1], [4.64, 6.03, 20.1], [3.01, 9.04, 21.09], [0.0, 7.42, 22.07], [0.0, 10.67, 22.07], [4.52, 6.03, 22.15], [1.51, 12.06, 22.15], [3.01, 10.67, 22.23], [3.01, 7.42, 22.23], [-0.0, 9.04, 23.22], [1.62, 12.06, 24.2], [4.41, 12.06, 24.2], [3.01, 7.54, 24.28], [3.01, 10.55, 24.28], [4.41, 9.04, 24.36], [1.62, 9.04, 24.36], [0.01, 0.0, 25.33], [3.02, 10.37, 26.3], [3.01, 7.61, 26.38], [1.5, 9.0, 26.4], [4.52, 9.0, 26.42], [0.0, 7.63, 26.6], [6.01, 10.35, 26.32], [3.18, 12.06, 27.28], [4.69, 9.14, 28.47], [1.36, 9.11, 28.4], [0.05, 10.64, 28.41], [6.02, 7.57, 28.66], [1.45, 12.05, 28.12], [4.72, 12.05, 28.39], [2.96, 9.19, 29.48], [1.34, 12.05, 30.14], [2.48, 10.42, 30.9], [3.05, 7.39, 30.17], [3.25, 12.05, 49.08], [0.24, 12.05, 47.92], [3.26, 10.04, 47.95], [4.78, 10.04, 46.65], [1.71, 10.04, 46.67], [0.24, 2.01, 45.36], [3.26, 12.06, 45.33], [0.24, 12.05, 44.2], [3.26, 10.04, 42.75], [0.25, 10.04, 41.64], [3.26, 12.05, 41.55], [4.77, 12.05, 40.29], [1.75, 12.05, 40.29], [0.25, 12.05, 39.02], [3.26, 2.0, 38.94], [0.24, 10.04, 37.82], [3.29, 12.05, 36.31], [0.27, 12.05, 35.18], [3.32, 9.97, 35.18], [4.87, 9.86, 33.95], [1.74, 9.89, 34.01], [0.39, 2.17, 32.6], [3.19, 12.05, 32.66], [0.04, 12.06, 31.92], [3.25, 4.02, 49.08], [0.24, 4.01, 47.92], [3.26, 2.0, 47.95], [4.78, 2.0, 46.65], [1.71, 2.0, 46.67], [0.24, 6.02, 45.36], [3.26, 4.02, 45.33], [0.24, 4.01, 44.2], [3.26, 2.0, 42.75], [0.25, 2.0, 41.64], [3.26, 4.01, 41.55], [4.77, 4.01, 40.29], [1.75, 4.02, 40.29], [0.25, 4.01, 39.02], [3.26, 6.02, 38.94], [0.24, 2.0, 37.82], [3.24, 4.07, 36.4], [0.24, 4.02, 35.32], [3.32, 2.07, 35.18], [4.87, 2.19, 33.96], [1.73, 2.15, 34.02], [0.11, 6.02, 32.63], [3.28, 3.87, 32.56], [0.12, 4.18, 31.18], [3.25, 8.03, 49.08], [0.24, 8.03, 47.92], [3.26, 6.02, 47.95], [4.78, 6.02, 46.65], [1.71, 6.02, 46.67], [0.24, 10.04, 45.36], [3.26, 8.04, 45.33], [0.24, 8.03, 44.2], [3.26, 6.02, 42.75], [0.25, 6.02, 41.64], [3.26, 8.03, 41.55], [4.77, 8.03, 40.29], [1.75, 8.03, 40.29], [0.25, 8.03, 39.02], [3.26, 10.04, 38.94], [0.24, 6.02, 37.82], [3.24, 7.98, 36.4], [0.24, 8.04, 35.32], [3.23, 6.02, 35.08], [4.88, 6.03, 34.05], [1.89, 6.02, 33.55], [0.4, 9.87, 32.58], [3.29, 8.16, 32.56], [0.12, 7.87, 31.17]], "relaxed_positions_A": [[1.21, 6.37, 6.92], [4.46, 7.83, 7.59], [2.66, 1.12, 7.63], [5.79, 6.19, 8.2], [3.09, 4.24, 9.32], [3.02, 1.56, 9.53], [1.59, 2.94, 9.38], [4.56, 2.85, 9.33], [0.09, 1.56, 9.54], [0.01, 4.35, 9.33], [3.0, 5.82, 10.45], [4.66, 3.06, 11.4], [1.38, 3.05, 11.42], [0.0, 4.54, 11.45], [0.02, 1.52, 11.52], [1.39, 6.03, 11.59], [4.65, 6.04, 11.57], [3.03, 3.01, 12.54], [0.0, 1.39, 13.54], [0.0, 4.64, 13.54], [4.52, 0.0, 13.63], [1.51, 0.0, 13.63], [3.01, 4.64, 13.71], [3.01, 1.39, 13.71], [0.0, 3.01, 14.69], [1.62, 0.0, 15.68], [4.41, 0.0, 15.68], [3.01, 1.51, 15.76], [3.01, 4.52, 15.76], [4.41, 3.01, 15.84], [1.62, 3.01, 15.84], [0.0, 0.0, 16.82], [3.01, 4.41, 17.81], [3.01, 1.62, 17.81], [1.51, 3.01, 17.89], [4.52, 3.01, 17.89], [6.03, 1.62, 17.97], [6.03, 4.41, 17.97], [3.01, 6.03, 18.95], [4.64, 3.01, 19.94], [1.39, 3.01, 19.94], [0.0, 4.52, 20.02], [0.0, 1.51, 20.02], [1.39, 6.03, 20.1], [4.64, 0.0, 20.1], [3.01, 3.01, 21.09], [0.0, 1.39, 22.07], [0.0, 4.64, 22.07], [4.52, 0.0, 22.15], [1.51, 6.03, 22.15], [3.01, 4.64, 22.23], [3.01, 1.39, 22.23], [0.0, 3.01, 23.22], [1.62, 6.03, 24.2], [4.41, 6.03, 24.2], [3.01, 1.51, 24.28], [3.01, 4.52, 24.28], [4.41, 3.01, 24.36], [1.62, 3.01, 24.36], [6.02, 6.01, 25.4], [3.04, 4.41, 26.36], [3.06, 1.66, 26.3], [1.54, 3.01, 26.44], [4.57, 3.03, 26.44], [6.04, 1.63, 26.54], [0.06, 4.4, 26.59], [3.14, 6.05, 27.64], [4.8, 3.0, 28.46], [1.46, 2.88, 28.46], [6.14, 4.52, 28.63], [0.03, 1.4, 28.59], [1.37, 6.1, 28.62], [4.87, 6.01, 28.46], [3.14, 3.21, 29.42], [1.8, 6.27, 30.52], [3.12, 4.9, 30.21], [3.34, 1.95, 30.9], [1.21, 0.34, 6.92], [4.46, 1.8, 7.59], [2.66, 7.15, 7.63], [5.79, 0.16, 8.2], [3.09, 10.27, 9.32], [3.02, 7.59, 9.53], [1.59, 8.97, 9.38], [4.56, 8.88, 9.33], [0.09, 7.59, 9.54], [0.01, 10.38, 9.33], [3.0, 11.85, 10.45], [4.66, 9.09, 11.4], [1.38, 9.08, 11.42], [0.0, 10.57, 11.45], [0.02, 7.55, 11.52], [1.39, 0.0, 11.59], [4.65, 0.01, 11.57], [3.03, 9.04, 12.54], [0.0, 7.42, 13.54], [0.0, 10.67, 13.54], [4.52, 6.03, 13.63], [1.51, 6.03, 13.63], [3.01, 10.67, 13.71], [3.01, 7.42, 13.71], [0.0, 9.04, 14.69], [1.62, 6.03, 15.68], [4.41, 6.03, 15.68], [3.01, 7.54, 15.76], [3.01, 10.55, 15.76], [4.41, 9.04, 15.84], [1.62, 9.04, 15.84], [0.0, 6.03, 16.82], [3.01, 10.44, 17.81], [3.01, 7.65, 17.81], [1.51, 9.04, 17.89], [4.52, 9.04, 17.89], [6.03, 7.65, 17.97], [6.03, 10.44, 17.97], [3.01, 12.06, 18.95], [4.64, 9.04, 19.94], [1.39, 9.04, 19.94], [0.0, 10.55, 20.02], [0.0, 7.54, 20.02], [1.39, 12.06, 20.1], [4.64, 6.03, 20.1], [3.01, 9.04, 21.09], [0.0, 7.42, 22.07], [0.0, 10.67, 22.07], [4.52, 6.03, 22.15], [1.51, 12.06, 22.15], [3.01, 10.67, 22.23], [3.01, 7.42, 22.23], [0.0, 9.04, 23.22], [1.62, 12.06, 24.2], [4.41, 12.06, 24.2], [3.01, 7.54, 24.28], [3.01, 10.55, 24.28], [4.41, 9.04, 24.36], [1.62, 9.04, 24.36], [0.0, 0.02, 25.35], [3.01, 10.39, 26.3], [2.99, 7.65, 26.34], [1.48, 9.05, 26.41], [4.51, 9.02, 26.41], [-0.01, 7.65, 26.56], [5.98, 10.43, 26.53], [3.04, 12.06, 27.3], [4.63, 9.05, 28.43], [1.32, 9.16, 28.4], [-0.09, 10.59, 28.52], [6.05, 7.57, 28.59], [1.37, 11.93, 28.39], [4.5, 12.1, 28.59], [2.96, 9.24, 29.42], [2.55, 12.51, 29.97], [2.66, 10.64, 30.74], [3.18, 7.58, 30.29], [3.44, 12.3, 48.99], [0.42, 12.3, 47.82], [3.44, 10.29, 47.85], [4.96, 10.29, 46.55], [1.89, 10.29, 46.57], [0.42, 2.25, 45.27], [3.44, 12.31, 45.24], [0.42, 12.3, 44.1], [3.44, 10.29, 42.66], [0.43, 10.29, 41.54], [3.44, 12.3, 41.46], [4.95, 12.3, 40.2], [1.94, 12.3, 40.19], [0.43, 12.3, 38.93], [3.44, 2.25, 38.84], [0.42, 10.29, 37.73], [3.48, 12.3, 36.26], [0.51, 12.25, 35.12], [3.49, 10.28, 35.07], [5.04, 10.26, 33.9], [1.95, 10.34, 33.71], [0.54, 2.39, 32.5], [3.75, 12.26, 32.69], [0.47, 12.76, 30.9], [3.44, 4.27, 48.99], [0.42, 4.26, 47.82], [3.44, 2.25, 47.85], [4.96, 2.25, 46.55], [1.89, 2.25, 46.57], [0.42, 6.27, 45.27], [3.44, 4.27, 45.24], [0.42, 4.26, 44.1], [3.44, 2.25, 42.66], [0.43, 2.25, 41.54], [3.44, 4.26, 41.46], [4.95, 4.26, 40.2], [1.94, 4.27, 40.19], [0.43, 4.26, 38.93], [3.44, 6.27, 38.84], [0.42, 2.25, 37.73], [3.43, 4.26, 36.3], [0.42, 4.25, 35.25], [3.49, 2.27, 35.09], [5.09, 2.3, 33.86], [1.94, 2.24, 33.86], [0.31, 6.23, 32.61], [3.43, 4.17, 32.54], [0.21, 4.36, 31.15], [3.44, 8.28, 48.99], [0.42, 8.28, 47.82], [3.44, 6.27, 47.85], [4.96, 6.27, 46.55], [1.89, 6.27, 46.57], [0.42, 10.29, 45.27], [3.44, 8.29, 45.24], [0.42, 8.28, 44.1], [3.44, 6.27, 42.66], [0.43, 6.27, 41.54], [3.44, 8.28, 41.46], [4.95, 8.28, 40.2], [1.94, 8.28, 40.19], [0.43, 8.28, 38.93], [3.44, 10.29, 38.84], [0.42, 6.27, 37.73], [3.39, 8.28, 36.27], [0.41, 8.38, 35.12], [3.39, 6.25, 35.1], [4.97, 6.27, 33.93], [1.92, 6.26, 33.75], [1.1, 10.24, 31.95], [3.55, 8.27, 32.63], [0.23, 8.15, 31.15]], "largest_force_eV_per_A": 0.039}, "notes_on_the_results": {"warnings": ["Alone, the slab of MgRh₂O₄ has states deep in its gap, as a face that isn't fully reconstructed does. Its bare levels, the dipole and the work may therefore be far from a real surface's, and so may the line-up where the crystals hardly bond.", "The joined cell has next to no gap in r²SCAN, so the offsets depend on how the states there are filled.", "The joined cell has rearranged, moving an atom of Rh in MgRh₂O₄ by 1.3 Å, and another search could end elsewhere.", "The crystals have begun to react or mix, and the values include that. These atoms have lost at least half of their shortest bonds to their own crystal, and are bonded to the other: 1 Zn of BaZnOS (from O to O).", "Alone, the slab of MgRh₂O₄ has rearranged, moving an atom of O by 1.6 Å. Its bare levels are that slab's, and the work is measured against it."]}, "run_times": ["structure search with the learned potential PET-MAD and D3 (226 atoms): 852 s on 16 vCPUs (AMD EPYC).", "r²SCAN+rVV10 potentials and edges of a bulk crystal in our DFT code, 2 runs (8 to 14 atoms): 6 to 7 s each on 16 vCPUs (AMD EPYC, Intel Xeon).", "HSE06 band edges of a bulk crystal in our DFT code, 2 runs (8 to 14 atoms): 10 to 12 s each on 16 vCPUs (AMD EPYC).", "r²SCAN+rVV10 relaxation of a slab in our DFT code, 6 runs (72 to 226 atoms): 119 to 3,926 s each on 16 vCPUs (Intel Xeon).", "r²SCAN+rVV10 single point of a slab in our DFT code, 5 runs (72 to 226 atoms): 42 to 597 s each on 16 vCPUs (Intel Xeon)."]}